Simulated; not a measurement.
{"material": "R3m InSe(0001) on C2/c Y₂SiO₅(10-1)", "family": "junctions of semiconductors and insulators", "design": {"substrate": "Y2SiO5", "film": "InSe R3m", "fit": 1}, "method": "One abrupt interface between two stoichiometric slabs in vacuum, at 0 K, with the film strained to the substrate. Indices are on the axes of each space group's standard setting. Each crystal was relaxed beforehand in r²SCAN+rVV10 in VASP. The learned potential PET-MAD ranked its faces and endings, and with D3 chose the arrangement, and but for magnetic metals and some other magnets set the film's thinning and inner displacements and each slab's far face, which DFT holds as they are. r²SCAN+rVV10 in our DFT code (PAW, 480 eV, dipole correction) relaxed up to 6 Å on each side of the interface, and the same atoms of each slab alone, for up to three pairs of endings. The values are those of the pair with the highest work of separation less the cost of its two cuts, which is the potential's less what the bare slabs gain in DFT. Band edges are those of the unstrained bulk crystals in HSE06, plus any spin–orbit shift from r²SCAN in VASP, lined up by the atoms' potentials in each slab's middle, and followed to the interface along any field there.", "check_against_measurements": {"summary": "The valence offsets were compared with published measurements on 103 pairs, whatever face was measured, and the conduction offsets on 40, many of them derived from measured gaps. They were 0.91 and 0.93 eV off (root mean square). Half of the valence offsets were within 0.38 eV, but 19 missed by over 1 eV, and the worst by 3.9 eV. Sorted afterwards, those with a face that is said to be made neutral by a partly filled plane, or with a warning of a field, did no better than predicting no change, and those with a gap of over 6 eV were about 1.2 eV off. The work and the dipole are unchecked. About a fifth of the library was added after this comparison: most of its magnets, ordered alloys and semimetals, every crystal of over 24 atoms, and those with Pr, Nd or a noble gas.", "properties": {"valence offset": {"bar": "missed, with a mean error in a change of 0.92 eV, against a bar of 0.35 and 1.76 for predicting no change", "least_change_taken_as_resolved": "0.95 eV"}, "conduction offset": {"bar": "missed, with a mean error in a change of 0.70 eV, against a bar of 0.35 and 1.42 for predicting no change", "least_change_taken_as_resolved": "0.95 eV"}}}, "known_limit": "Our DFT code often warns that a k-mesh, which is shifted off Γ, lacks the crystal's symmetry. For 107 bulk crystals with that warning, the HSE06 gaps were within 0.1 eV of VASP's. Its effect on the slabs is untested.", "warnings": ["Only those faces of Y₂SiO₅ that have small cells were tried, so it may have one of lower energy.", "Nothing tests how far the two crystals would react in time, or whether this interface could be grown. Other faces, endings or oxygen contents can give very different values."], "substrate": {"formula": "Y2SiO5", "space_group": "C2/c", "lattice_lengths_A": [14.412, 6.704, 10.377], "face": "(10-1)", "cells_in_the_ending": 1, "outer_planes_before_relaxing": "O₄, Y₂ at 0.4 Å, Si₂O₂ at 1.0 Å, Y₂O₂ at 1.7 Å", "on_the_relaxed_bare_face": "each element's outermost atom lies at a depth of 0.0 Å for O, 0.7 Å for Y and 0.8 Å for Si", "hse06_gap_eV": 6.56, "r2scan_rvv10_gap_without_spin_orbit_coupling_eV": 5.42, "spin_orbit_coupling_included": true, "bare_ionisation_energy_eV": 8.19, "bare_electron_affinity_eV": 1.63}, "film": {"formula": "InSe", "space_group": "R3m", "lattice_lengths_A": [4.022, 4.022, 25.297], "face": "(0001)", "cells_in_the_ending": 1, "outer_planes_before_relaxing": "Se, In at 1.3 Å", "on_the_relaxed_bare_face": "each element's outermost atom lies at a depth of 0.0 Å for Se and 1.3 Å for In", "note": "The lattice lengths are the unstrained crystal's, and the bare levels the strained film's.", "hse06_gap_eV": 1.12, "r2scan_rvv10_gap_without_spin_orbit_coupling_eV": 0.8, "spin_orbit_coupling_included": true, "bare_ionisation_energy_eV": 5.68, "bare_electron_affinity_eV": 4.56}, "fit": "6 cells of InSe(0001) on 1 of Y₂SiO₅(10-1), with [10-10] along [010], in 83.7 Å² and 200 atoms; the film is strained by +3.5% and −3.8% in the plane and +0.1% along its normal", "values": {"valence_offset_eV": 2.03, "conduction_offset_eV": -3.41, "work_of_separation_J_per_m2": 0.29, "shortest_distance_across_A": 3.01, "interface_dipole_eV": -0.47, "alignment": "straddling (type I), with the lower conduction edge in InSe and the higher valence edge in InSe"}, "standard_errors": {}, "definitions": {"valence_offset_eV": "The film's valence edge less the substrate's.", "conduction_offset_eV": "The film's conduction edge less the substrate's.", "work_of_separation_J_per_m2": "The energy to part the interface into two relaxed slabs, with the film still strained.", "shortest_distance_across_A": "The shortest distance between an atom of the substrate and one of the film.", "interface_dipole_eV": "How far joining raises the film's levels against the substrate's, from where a common vacuum level puts them."}, "search": ["the learned potential PET-MAD, with D3's dispersion, relaxed 32 placings of 2 pairs of endings, and has a work of separation of 0.34 J/m² for this one", "Y₂SiO₅ ends, before relaxing and in one cell of its face, in O₄, Y₂ at 0.4 Å, Si₂O₂ at 1.0 Å, Y₂O₂ at 1.7 Å", "InSe ends, before relaxing and in one cell of its face, in Se, In at 1.3 Å"], "other_endings": ["in the same DFT with Y₂SiO₅ ending in O₂, Y₂O₂ at 0.4 Å, Si₂O₂ at 1.2 Å, Y₂O₂ at 1.8 Å, which ranks 0.08 J/m² behind: valence offset +1.44 eV, conduction offset −3.99 eV, dipole −0.05 eV and work of separation 0.34 J/m², with a bare ionisation energy of 7.18 eV for Y₂SiO₅ and Se–O nearest across (its joined cell's furthest atom, of O, moved 0.29 Å)"], "bonding": "shortest distance across 3.01 Å (Se–O, the film's atom first); contacts within 1.17 times their covalent radii and 0.7 Å of both atoms' shortest: Se–Y 3.6 per nm² at 3.28–3.59 Å", "structure": {"cell_A": [[6.704, 0.0, 0.0], [0.0, 12.488, 0.0], [0.0, 0.0, 57.6]], "symbols": "O O O O Y Y O O Si Si Y Y O O O O O O O O Y Y Si Si O O Y Y O O O O O O O O Y Y O O Si Si Y Y O O O O O O O O Y Y Si Si O O Y Y O O O O O O O O Y Y O O Si Si Y Y O O O O O O O O Y Y Si Si O O Y Y O O O O O O O O Y Y O O Si Si Y Y O O O O O O O O Y Y Si Si O O Y Y O O O O Se In In Se Se In In Se Se In In Se Se In In Se Se In In Se Se In In Se Se In In Se Se In In Se Se In In Se Se In In Se Se In In Se Se In In Se Se In In Se Se In In Se Se In In Se Se In In Se Se In In Se Se In In Se", "substrate_atoms": 128, "positions_from_the_learned_potential_A": [[1.58, 6.9, 6.85], [1.78, 0.65, 6.84], [0.39, 9.42, 6.68], [2.98, 3.18, 6.71], [1.71, 4.81, 7.41], [1.65, 11.05, 7.4], [3.74, 10.59, 7.64], [6.33, 4.35, 7.64], [0.77, 8.1, 7.55], [2.59, 1.86, 7.56], [5.97, 2.32, 8.35], [4.08, 8.55, 8.35], [1.82, 8.75, 8.67], [1.52, 2.51, 8.67], [3.91, 1.32, 8.4], [6.14, 7.56, 8.37], [6.33, 0.09, 9.04], [3.73, 6.33, 9.04], [1.38, 5.3, 9.62], [1.97, 11.54, 9.62], [4.23, 11.78, 9.45], [5.83, 5.54, 9.44], [2.75, 5.92, 10.28], [0.6, 12.17, 10.28], [5.97, 3.35, 10.23], [4.09, 9.59, 10.24], [1.71, 9.34, 10.81], [1.65, 3.1, 10.81], [3.37, 4.61, 11.02], [6.68, 10.86, 11.01], [2.44, 7.16, 11.25], [0.92, 0.92, 11.25], [4.31, 12.09, 11.77], [5.74, 5.85, 11.76], [3.34, 2.12, 12.05], [0.01, 8.36, 12.05], [4.99, 9.9, 12.24], [5.06, 3.65, 12.24], [0.65, 3.32, 12.72], [2.7, 9.57, 12.72], [3.96, 0.81, 12.79], [6.09, 7.05, 12.79], [2.5, 7.41, 13.47], [0.85, 1.17, 13.47], [5.29, 1.43, 13.54], [4.77, 7.67, 13.54], [0.44, 6.56, 13.94], [2.91, 0.32, 13.94], [2.91, 5.28, 14.14], [0.44, 11.52, 14.14], [4.77, 10.41, 14.54], [5.29, 4.16, 14.54], [0.85, 4.43, 14.62], [2.5, 10.67, 14.62], [6.09, 11.03, 15.29], [3.96, 4.79, 15.29], [2.7, 8.52, 15.36], [0.65, 2.27, 15.36], [5.06, 1.94, 15.84], [4.99, 8.19, 15.84], [0.01, 9.72, 16.03], [3.34, 3.47, 16.03], [5.72, 12.25, 16.28], [4.33, 6.0, 16.28], [0.98, 4.72, 16.87], [2.37, 10.96, 16.87], [6.7, 7.25, 17.12], [3.36, 1.0, 17.12], [1.64, 2.53, 17.31], [1.71, 8.78, 17.31], [4.0, 8.45, 17.79], [6.06, 2.2, 17.79], [0.61, 5.93, 17.86], [2.74, 12.18, 17.86], [5.86, 0.05, 18.53], [4.2, 6.29, 18.53], [1.94, 6.56, 18.6], [1.41, 0.31, 18.6], [3.79, 11.69, 19.01], [6.27, 5.44, 19.01], [6.27, 10.4, 19.21], [3.79, 4.16, 19.21], [1.41, 3.05, 19.61], [1.94, 9.29, 19.61], [4.2, 9.55, 19.68], [5.86, 3.31, 19.68], [2.74, 3.67, 20.35], [0.61, 9.91, 20.35], [6.06, 1.16, 20.42], [4.0, 7.4, 20.42], [1.71, 7.07, 20.9], [1.64, 0.82, 20.9], [3.36, 2.34, 21.08], [6.68, 8.6, 21.08], [2.41, 4.87, 21.38], [0.97, 11.14, 21.34], [4.27, 9.82, 21.92], [5.72, 3.57, 21.9], [3.25, 12.33, 22.29], [6.68, 6.11, 22.02], [5.0, 7.65, 22.36], [5.06, 1.36, 22.34], [0.72, 1.18, 22.87], [2.62, 7.3, 22.92], [3.97, 11.01, 22.96], [6.16, 4.81, 22.83], [2.62, 5.11, 23.69], [0.97, 11.47, 23.63], [5.34, 11.68, 23.56], [4.86, 5.47, 23.6], [0.53, 4.36, 23.96], [3.0, 10.53, 24.19], [2.88, 3.11, 24.79], [0.46, 9.39, 24.24], [4.77, 8.17, 24.58], [5.24, 1.91, 24.46], [0.78, 2.2, 24.77], [2.42, 8.28, 24.83], [6.05, 8.9, 25.34], [4.25, 2.64, 25.57], [3.01, 6.27, 25.52], [0.53, 0.14, 25.47], [5.16, 12.2, 25.8], [5.13, 6.03, 25.8], [0.11, 7.61, 26.02], [3.95, 1.41, 26.57], [5.47, 10.09, 26.23], [5.15, 3.88, 26.11], [2.7, 1.45, 50.92], [1.64, 11.86, 49.64], [1.64, 11.87, 46.85], [6.05, 3.54, 45.58], [1.6, 11.86, 42.47], [0.54, 1.46, 41.19], [0.52, 1.46, 38.4], [1.58, 11.87, 37.14], [0.48, 1.46, 34.02], [6.14, 11.87, 32.77], [2.82, 9.73, 29.99], [0.46, 1.46, 28.66], [2.7, 5.61, 50.92], [1.64, 3.53, 49.64], [1.64, 3.54, 46.85], [6.05, 7.7, 45.58], [1.6, 3.54, 42.47], [0.54, 5.62, 41.19], [0.52, 5.62, 38.4], [1.58, 3.54, 37.14], [0.48, 5.62, 34.02], [6.14, 3.53, 32.75], [2.77, 1.45, 29.94], [0.46, 5.6, 28.68], [6.05, 3.53, 50.92], [4.99, 1.45, 49.64], [4.99, 1.46, 46.85], [2.69, 5.62, 45.58], [4.95, 1.46, 42.47], [3.89, 3.54, 41.19], [3.88, 3.54, 38.4], [4.93, 1.46, 37.14], [3.83, 3.54, 34.02], [2.77, 1.45, 32.74], [6.21, 11.83, 29.98], [3.78, 3.57, 28.79], [2.7, 9.78, 50.92], [1.64, 7.7, 49.64], [1.64, 7.7, 46.85], [6.05, 11.87, 45.58], [1.6, 7.7, 42.47], [0.54, 9.78, 41.19], [0.52, 9.78, 38.4], [1.58, 7.7, 37.14], [0.48, 9.78, 34.02], [6.13, 7.7, 32.74], [2.76, 5.65, 29.98], [0.57, 9.78, 28.69], [6.05, 7.7, 50.92], [4.99, 5.61, 49.64], [4.99, 5.62, 46.85], [2.69, 9.78, 45.58], [4.95, 5.62, 42.47], [3.89, 7.7, 41.19], [3.88, 7.7, 38.4], [4.93, 5.62, 37.14], [3.83, 7.7, 34.02], [2.77, 5.63, 32.77], [6.11, 3.53, 29.97], [3.87, 7.67, 28.63], [6.05, 11.86, 50.92], [4.99, 9.78, 49.64], [4.99, 9.78, 46.85], [2.69, 1.46, 45.58], [4.95, 9.78, 42.47], [3.89, 11.86, 41.19], [3.88, 11.87, 38.4], [4.93, 9.78, 37.14], [3.83, 11.86, 34.02], [2.79, 9.77, 32.77], [6.17, 7.71, 29.93], [3.87, 11.81, 28.77]], "relaxed_positions_A": [[1.58, 6.9, 6.85], [1.78, 0.65, 6.84], [0.39, 9.42, 6.68], [2.98, 3.18, 6.71], [1.71, 4.81, 7.41], [1.65, 11.05, 7.4], [3.74, 10.59, 7.64], [6.33, 4.35, 7.64], [0.77, 8.1, 7.55], [2.59, 1.86, 7.56], [5.97, 2.32, 8.35], [4.08, 8.55, 8.35], [1.82, 8.75, 8.67], [1.52, 2.51, 8.67], [3.91, 1.32, 8.4], [6.14, 7.56, 8.37], [6.33, 0.09, 9.04], [3.73, 6.33, 9.04], [1.38, 5.3, 9.62], [1.97, 11.54, 9.62], [4.23, 11.78, 9.45], [5.83, 5.54, 9.44], [2.75, 5.92, 10.28], [0.6, 12.17, 10.28], [5.97, 3.35, 10.23], [4.09, 9.59, 10.24], [1.71, 9.34, 10.81], [1.65, 3.1, 10.81], [3.37, 4.61, 11.02], [6.68, 10.86, 11.01], [2.44, 7.16, 11.25], [0.92, 0.92, 11.25], [4.31, 12.09, 11.77], [5.74, 5.85, 11.76], [3.34, 2.12, 12.05], [0.01, 8.36, 12.05], [4.99, 9.9, 12.24], [5.06, 3.65, 12.24], [0.65, 3.32, 12.72], [2.7, 9.57, 12.72], [3.96, 0.81, 12.79], [6.09, 7.05, 12.79], [2.5, 7.41, 13.47], [0.85, 1.17, 13.47], [5.29, 1.43, 13.54], [4.77, 7.67, 13.54], [0.44, 6.56, 13.94], [2.91, 0.32, 13.94], [2.91, 5.28, 14.14], [0.44, 11.52, 14.14], [4.77, 10.41, 14.54], [5.29, 4.16, 14.54], [0.85, 4.43, 14.62], [2.5, 10.67, 14.62], [6.09, 11.03, 15.29], [3.96, 4.79, 15.29], [2.7, 8.52, 15.36], [0.65, 2.27, 15.36], [5.06, 1.94, 15.84], [4.99, 8.19, 15.84], [0.01, 9.72, 16.03], [3.34, 3.47, 16.03], [5.72, 12.25, 16.28], [4.33, 6.0, 16.28], [0.98, 4.72, 16.87], [2.37, 10.96, 16.87], [6.7, 7.25, 17.12], [3.36, 1.0, 17.12], [1.64, 2.53, 17.31], [1.71, 8.78, 17.31], [4.0, 8.45, 17.79], [6.06, 2.2, 17.79], [0.61, 5.93, 17.86], [2.74, 12.18, 17.86], [5.86, 0.05, 18.53], [4.2, 6.29, 18.53], [1.94, 6.56, 18.6], [1.41, 0.31, 18.6], [3.79, 11.69, 19.01], [6.27, 5.44, 19.01], [6.27, 10.4, 19.21], [3.79, 4.16, 19.21], [1.41, 3.05, 19.61], [1.94, 9.29, 19.61], [4.2, 9.55, 19.68], [5.86, 3.31, 19.68], [2.74, 3.67, 20.35], [0.61, 9.91, 20.35], [6.06, 1.16, 20.42], [4.0, 7.4, 20.42], [1.71, 7.07, 20.9], [1.64, 0.82, 20.9], [3.36, 2.34, 21.09], [6.69, 8.61, 21.09], [2.41, 4.87, 21.38], [0.97, 11.14, 21.35], [4.27, 9.83, 21.92], [5.73, 3.57, 21.91], [3.26, 12.34, 22.28], [6.69, 6.12, 22.04], [4.99, 7.66, 22.35], [5.06, 1.37, 22.34], [0.72, 1.18, 22.87], [2.62, 7.32, 22.92], [3.97, 11.02, 22.96], [6.15, 4.81, 22.84], [2.6, 5.13, 23.69], [0.97, 11.48, 23.63], [5.34, 11.69, 23.56], [4.84, 5.47, 23.59], [0.51, 4.36, 23.98], [3.0, 10.55, 24.19], [2.88, 3.12, 24.77], [0.47, 9.4, 24.3], [4.77, 8.19, 24.57], [5.25, 1.92, 24.47], [0.79, 2.2, 24.77], [2.44, 8.3, 24.81], [6.03, 8.91, 25.37], [4.24, 2.66, 25.57], [2.99, 6.3, 25.51], [0.52, 0.15, 25.47], [5.15, 12.21, 25.79], [5.11, 6.04, 25.78], [0.04, 7.62, 26.08], [3.94, 1.42, 26.56], [5.44, 10.11, 26.25], [5.11, 3.9, 26.14], [2.7, 1.43, 50.93], [1.64, 11.84, 49.66], [1.65, 11.84, 46.86], [6.05, 3.52, 45.6], [1.6, 11.84, 42.48], [0.55, 1.43, 41.21], [0.53, 1.44, 38.42], [1.58, 11.84, 37.15], [0.48, 1.43, 34.04], [6.14, 11.85, 32.78], [2.82, 9.71, 30.02], [0.46, 1.45, 28.68], [2.7, 5.59, 50.93], [1.64, 3.51, 49.66], [1.65, 3.52, 46.86], [6.05, 7.68, 45.6], [1.6, 3.52, 42.48], [0.55, 5.6, 41.21], [0.53, 5.6, 38.42], [1.58, 3.52, 37.15], [0.48, 5.6, 34.04], [6.14, 3.51, 32.76], [2.76, 1.42, 29.95], [0.47, 5.58, 28.69], [6.05, 3.51, 50.93], [5.0, 1.43, 49.66], [5.0, 1.44, 46.86], [2.7, 5.6, 45.6], [4.95, 1.43, 42.48], [3.9, 3.51, 41.21], [3.88, 3.52, 38.42], [4.93, 1.44, 37.15], [3.84, 3.52, 34.04], [2.78, 1.43, 32.75], [6.19, 11.82, 29.99], [3.77, 3.55, 28.82], [2.7, 9.75, 50.93], [1.64, 7.67, 49.66], [1.65, 7.68, 46.86], [6.05, 11.84, 45.6], [1.6, 7.68, 42.48], [0.55, 9.76, 41.21], [0.53, 9.76, 38.42], [1.58, 7.68, 37.15], [0.48, 9.76, 34.04], [6.13, 7.68, 32.75], [2.75, 5.63, 30.02], [0.57, 9.76, 28.71], [6.05, 7.67, 50.93], [5.0, 5.59, 49.66], [5.0, 5.6, 46.86], [2.7, 9.76, 45.6], [4.95, 5.6, 42.48], [3.9, 7.68, 41.21], [3.88, 7.68, 38.42], [4.93, 5.6, 37.15], [3.84, 7.68, 34.04], [2.78, 5.61, 32.79], [6.12, 3.52, 29.98], [3.86, 7.65, 28.67], [6.05, 11.84, 50.93], [5.0, 9.75, 49.66], [5.0, 9.76, 46.86], [2.7, 1.44, 45.6], [4.95, 9.76, 42.48], [3.9, 11.84, 41.21], [3.88, 11.84, 38.42], [4.93, 9.76, 37.15], [3.84, 11.84, 34.04], [2.79, 9.75, 32.79], [6.17, 7.69, 29.94], [3.86, 11.79, 28.78]], "largest_force_eV_per_A": 0.042}, "run_times": ["structure search with the learned potential PET-MAD and D3 (200 atoms): 681 s on 16 vCPUs (AMD EPYC).", "r²SCAN+rVV10 potentials and edges of a bulk crystal in our DFT code, 2 runs (4 to 32 atoms): 8 to 22 s each on 16 vCPUs (Intel Xeon).", "HSE06 band edges of a bulk crystal in our DFT code (32 atoms): 7 s on 60 vCPUs (AMD EPYC).", "HSE06 band edges of a bulk crystal in our DFT code (4 atoms): 13 s on 16 vCPUs (AMD EPYC).", "r²SCAN+rVV10 relaxation of a slab in our DFT code, 5 runs (72 to 200 atoms): 79 to 895 s each on 16 vCPUs (AMD EPYC).", "r²SCAN+rVV10 single point of a slab in our DFT code, 5 runs (72 to 200 atoms): 58 to 381 s each on 16 vCPUs (AMD EPYC)."]}